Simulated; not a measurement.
{"material": "amorphous As₂₁Sb₁₃Ge₆S₆₀", "family": "chalcogenide glasses", "design": {"Ge": 6, "As": 21, "Sb": 13, "Si": 0, "Ga": 0, "chalcogens": {"S": 100}}, "nominal_atomic_percent": {"As": 21, "Sb": 13, "Ge": 6, "S": 60.0}, "method": "One small cell of this glass, which a learned potential quenched from the melt. r²SCAN-D3 in the DFT code relaxed the atoms without spin, in a cell whose volume the potential had set, and HSE06 was run on the result. A gap lies between a cell's highest filled and lowest empty levels at Γ. The gap without tail states leaves about four orbitals per hundred atoms out of each band. The formation energy is from the elements' crystals, with no correction. The quench is many orders of magnitude faster than any real melt's, and the glass has no hydrogen or pores, so a deposited film may be denser or lighter. This composition may crystallise or unmix when it is really melted. In tests r²SCAN-D3 lowered the potential's resting cells by 20 to 75 meV/atom, so the potential's structures are approximate.", "check_against_measurements": "None of these values has been checked against measurements.", "atoms_in_the_cell": {"As": 17, "Ge": 5, "S": 49, "Sb": 11}, "shows_crystalline_order": false, "formation_energy_ev_per_atom": -0.162, "r2scan_gap_ev": 1.384, "r2scan_gap_without_tail_states_ev": 1.943, "hse06_gap_ev": 1.858, "hse06_gap_without_tail_states_ev": 2.468, "relaxation": {"converged": true, "steps": 17, "energy_change_ev": -2.881, "largest_force_left_ev_per_angstrom": 0.056}, "structure_from_the_learned_potential": {"cubic_cell_side_angstrom": 13.205, "positions_angstrom": {"As": [[2.677, 9.819, 9.4], [4.866, 0.904, 8.138], [6.992, 6.292, 8.217], [6.362, 8.877, 1.29], [12.625, 4.902, 9.557], [4.139, 9.755, 6.022], [1.888, 4.771, 10.207], [5.753, 1.866, 4.177], [10.334, 9.527, 10.567], [4.247, 3.1, 5.798], [6.582, 7.333, 11.392], [12.344, 5.255, 6.412], [5.374, 1.945, 12.243], [6.119, 9.743, 8.827], [2.012, 2.974, 0.717], [4.413, 12.157, 5.287], [10.591, 1.118, 3.323]], "Ge": [[12.888, 10.65, 11.731], [11.645, 12.7, 6.068], [8.007, 2.501, 10.605], [1.887, 5.959, 13.163], [4.267, 12.704, 2.052]], "S": [[3.106, 1.401, 6.797], [2.007, 6.86, 11.142], [3.48, 1.721, 11.174], [6.861, 0.538, 10.89], [9.512, 12.145, 6.259], [11.913, 8.277, 3.811], [1.115, 5.372, 5.315], [10.238, 3.28, 2.791], [11.021, 9.932, 12.758], [6.689, 3.819, 3.606], [9.849, 11.092, 2.757], [4.291, 8.188, 0.882], [1.416, 3.552, 2.808], [8.477, 5.601, 6.669], [3.131, 4.949, 8.373], [7.64, 0.84, 1.602], [9.605, 11.619, 9.977], [7.065, 9.506, 10.922], [12.658, 6.696, 8.158], [3.902, 11.606, 9.98], [12.482, 9.545, 9.825], [8.244, 6.378, 10.141], [5.683, 11.7, 3.483], [4.398, 8.294, 9.156], [4.599, 6.24, 5.807], [7.655, 7.31, 0.188], [2.168, 11.996, 2.19], [12.796, 12.888, 11.58], [9.207, 2.865, 8.79], [6.508, 8.009, 3.391], [12.754, 3.498, 7.813], [12.356, 0.586, 1.973], [2.946, 9.104, 4.233], [9.651, 2.214, 12.117], [7.436, 8.416, 7.531], [4.239, 1.72, 2.478], [12.809, 12.461, 7.939], [6.278, 3.782, 11.229], [0.216, 4.367, 13.039], [1.583, 10.046, 12.629], [11.115, 8.888, 5.577], [11.659, 1.618, 5.292], [5.79, 3.089, 7.55], [13.091, 11.526, 4.741], [6.067, 12.741, 6.757], [4.954, 12.071, 0.042], [1.193, 7.15, 1.694], [3.594, 4.594, 0.4], [2.323, 10.399, 7.226]], "Sb": [[12.18, 10.414, 2.517], [8.185, 3.171, 6.528], [4.184, 7.13, 3.364], [8.061, 3.261, 1.537], [9.065, 10.134, 4.878], [2.793, 12.407, 12.078], [2.451, 6.786, 6.861], [8.761, 0.002, 12.779], [11.318, 0.219, 9.644], [12.906, 5.246, 2.237], [0.982, 0.416, 3.63]]}}, "structure_relaxed_by_dft": {"cubic_cell_side_angstrom": 13.205, "positions_angstrom": {"As": [[2.593, 9.893, 9.235], [4.864, 0.591, 8.141], [7.051, 6.428, 8.486], [6.611, 8.715, 1.482], [12.377, 5.105, 9.521], [4.227, 9.564, 5.902], [1.532, 4.775, 10.277], [5.76, 1.843, 4.138], [10.315, 9.392, 10.493], [4.152, 2.971, 5.83], [6.8, 7.126, 11.652], [12.128, 5.179, 6.371], [5.324, 1.845, 12.039], [6.187, 9.814, 9.27], [2.088, 2.965, 0.866], [4.371, 11.901, 5.081], [10.646, 1.166, 2.506]], "Ge": [[12.933, 10.469, 11.62], [11.742, 13.014, 5.95], [8.022, 2.399, 10.673], [1.777, 5.915, 0.04], [4.229, 12.568, 1.949]], "S": [[3.099, 1.212, 6.918], [1.579, 6.85, 11.273], [3.523, 1.706, 10.802], [6.909, 0.501, 10.928], [9.546, 12.702, 6.087], [11.6, 8.5, 3.761], [0.94, 5.484, 5.34], [10.281, 3.42, 2.503], [11.122, 9.684, 12.679], [6.51, 3.891, 3.593], [9.64, 11.144, 2.624], [4.541, 8.128, 0.959], [1.865, 3.562, 3.069], [8.398, 5.665, 6.84], [2.998, 4.887, 8.617], [7.492, 1.182, 1.447], [9.52, 11.429, 9.863], [7.06, 9.403, 11.313], [12.396, 6.76, 7.973], [3.453, 11.907, 9.76], [12.449, 9.467, 9.694], [8.465, 6.305, 10.292], [5.726, 11.584, 3.286], [4.35, 8.447, 9.385], [4.736, 6.035, 5.947], [7.957, 7.103, 0.355], [2.149, 11.938, 2.156], [12.71, 12.713, 11.426], [9.119, 2.593, 8.75], [6.651, 7.786, 3.568], [12.513, 3.538, 7.878], [12.743, 0.87, 1.681], [2.977, 8.739, 4.235], [9.79, 2.494, 12.094], [7.449, 8.585, 7.836], [4.216, 1.573, 2.475], [12.759, 12.329, 7.793], [6.371, 3.773, 11.156], [0.242, 4.217, 0.206], [1.696, 10.066, 12.43], [10.861, 9.252, 5.515], [12.256, 1.786, 5.19], [5.695, 3.056, 7.561], [12.992, 11.651, 4.559], [5.935, 12.404, 6.657], [4.846, 12.099, 13.083], [1.3, 7.135, 1.832], [3.569, 4.609, 0.267], [2.408, 10.358, 7.004]], "Sb": [[12.012, 10.568, 2.456], [8.017, 3.246, 6.651], [4.36, 6.886, 3.26], [7.999, 3.569, 1.534], [8.873, 10.643, 4.894], [2.609, 12.558, 12.053], [2.741, 6.736, 7.006], [9.448, 0.402, 0.174], [11.215, 13.169, 9.528], [0.068, 5.207, 2.887], [0.986, 0.592, 3.693]]}}, "run_times": ["a learned potential's quench at 0.5 K/ps in LAMMPS, 4 melts to a run, 4 runs (400 atoms): 5,357 to 7,165 s each on 4 vCPUs (AMD EPYC, Intel Xeon).", "a learned potential's quench of 6 small cells in LAMMPS (82 atoms): 344 s on 4 vCPUs (AMD EPYC).", "r²SCAN-D3 relaxation, 6 runs (78 to 82 atoms): 92 to 172 s each on 16 vCPUs (AMD EPYC, Intel Xeon).", "r²SCAN-D3 single point, 6 runs (78 to 82 atoms): 6 to 16 s each on 16 vCPUs (AMD EPYC, Intel Xeon).", "HSE06 single point, 6 runs (78 to 82 atoms): 20 to 28 s each on 16 vCPUs (AMD EPYC)."]}